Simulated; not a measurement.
{"series": "Wet etching by HO₂⁻, as an oxidant, with 3 further water molecules: Si(OH)₃ bound to a dopant", "what_changes": "the group that leaves", "about": "These values are gathered from the members' own records, and the series may have further members that aren't given here. A pair of members is compared in the methods that have both. The methods disagree on it if two put it in opposite orders, each by more than any stated margin, and it's otherwise too close to tell if one is within that margin. Signs are counted likewise. A percentage is null where the mean size is within the margin. Agreement between methods doesn't show that they're right.", "quantities": [{"quantity": "the free-energy barrier at 25 °C, in kJ/mol, as the largest rise from the separate reactants, their complex or an intermediate", "methods_and_checks": ["Each cluster is a free molecule, whose name gives the bond that breaks after a dash, or as atoms 1 and 2 of its SMILES, and one step's rate isn't a film's etch rate. The functionals' values are def2-TZVPD single points by PySCF 2.15.1, in SMD water unless another continuum is named, on B3LYP-D4's structures, which a learned potential proposed, and with B3LYP-D4's vibrations. Any CCSD(T) is Psi4 1.11's DLPNO, with MP2's correction to the basis limit and ωB97M-V's solvation. The separate reactants are the cluster alone, and the etchant with its waters, each at 1 mol/L but for water, which is pure. Every method's barrier is along the path whose top is the lowest found by ωB97M-V, though it may start from a minimum beside that path, and every method's highest free energy is on that same path, which needn't be the lowest by the other methods. These calculations missed their check against measurements. ωB97M-V's barriers are 13 kJ/mol (17%) off on average for molecules in water, and order 49 of 53 clearly different pairs rightly, but its differences are about as far off as the measured ones are large. Against films' etch rates it's 27 kJ/mol (30%) off for Si, Ge and their compounds, and 44 (54%) too low for metals' oxides. It orders only 24 of 35 clear pairs of films rightly, and wrongly makes nitride faster than silica in dilute HF, and Ge slower than Si in H₂O₂.", "In our oxidations by peroxides, ωB97M-V is on average 14 kJ/mol (about 12% of the barrier) above CCSD(T) at 100 highest saddles whose O–O is over 1.7 Å, by up to 49, but on average level with it at 292 shorter ones. So a barrier with a long O–O is probably too high, and its choice between two mechanisms with unlike O–O lengths is unreliable.", "The products' complex is the lowest oxidised form that was found, which may lie further steps beyond the last saddle."], "members": [{"member": "Si(OH)₃–BH₃⁻", "note": "Oxidation in one step. Its record lists a doubt.", "ωB97M-V": 98.0, "PBE0-D3(BJ)": 89.7, "r²SCAN-D4": 49.5, "LC-ωPBE-D3(BJ)": 123.1, "CCSD(T)": 83.0, "ωB97M-V in C-PCM": 100.7}, {"member": "Si(OH)₃–PH₂", "note": "Oxidation in several steps.", "ωB97M-V": 50.8, "PBE0-D3(BJ)": 49.5, "r²SCAN-D4": 42.3, "LC-ωPBE-D3(BJ)": 83.2, "CCSD(T)": 40.4, "ωB97M-V in C-PCM": 56.2}, {"member": "Si(OH)₃–AsH₂", "note": "Oxidation in several steps.", "ωB97M-V": 40.5, "PBE0-D3(BJ)": 43.2, "r²SCAN-D4": 36.9, "LC-ωPBE-D3(BJ)": 60.4, "ωB97M-V in C-PCM": 41.3}, {"member": "Si(OH)₃–SbH₂", "note": "Oxidation in several steps.", "ωB97M-V": 36.2, "PBE0-D3(BJ)": 43.2, "r²SCAN-D4": 39.0, "LC-ωPBE-D3(BJ)": 43.4, "ωB97M-V in C-PCM": 35.3}], "agreement": {"margin": 4.0, "all methods": {"on_each_member's_sign": {"agree": 4, "disagree": 0}, "on_each_pair's_order": {"agree": 4, "disagree": 0, "too_close_to_tell": 2}}, "PBE0-D3(BJ) against ωB97M-V": {"on_each_member's_sign": {"agree": 4, "disagree": 0}, "on_each_pair's_order": {"agree": 5, "disagree": 0, "too_close_to_tell": 1}, "mean_difference": 0.025, "mean_absolute_difference_as_percent_of_the_mean_size": 8.6, "mean_absolute_difference_in_changes_between_members_as_percent_of_their_mean_size": 25.5}, "r²SCAN-D4 against ωB97M-V": {"on_each_member's_sign": {"agree": 4, "disagree": 0}, "on_each_pair's_order": {"agree": 4, "disagree": 0, "too_close_to_tell": 2}, "mean_difference": -14.5, "mean_absolute_difference_as_percent_of_the_mean_size": 28.1, "mean_absolute_difference_in_changes_between_members_as_percent_of_their_mean_size": 81.1}, "LC-ωPBE-D3(BJ) against ωB97M-V": {"on_each_member's_sign": {"agree": 4, "disagree": 0}, "on_each_pair's_order": {"agree": 6, "disagree": 0}, "mean_difference": 21.1, "mean_absolute_difference_as_percent_of_the_mean_size": 37.5, "mean_absolute_difference_in_changes_between_members_as_percent_of_their_mean_size": 41.3}, "ωB97M-V in C-PCM against ωB97M-V": {"on_each_member's_sign": {"agree": 4, "disagree": 0}, "on_each_pair's_order": {"agree": 6, "disagree": 0}, "mean_difference": 2.0, "mean_absolute_difference_as_percent_of_the_mean_size": 4.3, "mean_absolute_difference_in_changes_between_members_as_percent_of_their_mean_size": 10.6}, "CCSD(T) against ωB97M-V": {"on_each_member's_sign": {"agree": 2, "disagree": 0}, "on_each_pair's_order": {"agree": 1, "disagree": 0}, "mean_difference": -12.7, "mean_absolute_difference_as_percent_of_the_mean_size": 17.1, "mean_absolute_difference_in_changes_between_members_as_percent_of_their_mean_size": 9.7}}}, {"quantity": "the path's highest free energy above the separate reactants at 25 °C, in kJ/mol", "methods_and_checks": ["Each cluster is a free molecule, whose name gives the bond that breaks after a dash, or as atoms 1 and 2 of its SMILES, and one step's rate isn't a film's etch rate. The functionals' values are def2-TZVPD single points by PySCF 2.15.1, in SMD water unless another continuum is named, on B3LYP-D4's structures, which a learned potential proposed, and with B3LYP-D4's vibrations. Any CCSD(T) is Psi4 1.11's DLPNO, with MP2's correction to the basis limit and ωB97M-V's solvation. The separate reactants are the cluster alone, and the etchant with its waters, each at 1 mol/L but for water, which is pure. Every method's barrier is along the path whose top is the lowest found by ωB97M-V, though it may start from a minimum beside that path, and every method's highest free energy is on that same path, which needn't be the lowest by the other methods. These calculations missed their check against measurements. ωB97M-V's barriers are 13 kJ/mol (17%) off on average for molecules in water, and order 49 of 53 clearly different pairs rightly, but its differences are about as far off as the measured ones are large. Against films' etch rates it's 27 kJ/mol (30%) off for Si, Ge and their compounds, and 44 (54%) too low for metals' oxides. It orders only 24 of 35 clear pairs of films rightly, and wrongly makes nitride faster than silica in dilute HF, and Ge slower than Si in H₂O₂.", "In our oxidations by peroxides, ωB97M-V is on average 14 kJ/mol (about 12% of the barrier) above CCSD(T) at 100 highest saddles whose O–O is over 1.7 Å, by up to 49, but on average level with it at 292 shorter ones. So a barrier with a long O–O is probably too high, and its choice between two mechanisms with unlike O–O lengths is unreliable.", "The products' complex is the lowest oxidised form that was found, which may lie further steps beyond the last saddle."], "members": [{"member": "Si(OH)₃–BH₃⁻", "ωB97M-V": 98.0, "PBE0-D3(BJ)": 89.7, "r²SCAN-D4": 49.5, "LC-ωPBE-D3(BJ)": 123.1, "CCSD(T)": 83.0, "ωB97M-V in C-PCM": 100.7}, {"member": "Si(OH)₃–PH₂", "ωB97M-V": 45.0, "PBE0-D3(BJ)": 39.2, "r²SCAN-D4": 29.6, "LC-ωPBE-D3(BJ)": 79.5, "CCSD(T)": 35.0, "ωB97M-V in C-PCM": 38.1}, {"member": "Si(OH)₃–AsH₂", "ωB97M-V": 37.6, "PBE0-D3(BJ)": 35.7, "r²SCAN-D4": 27.0, "LC-ωPBE-D3(BJ)": 59.3, "ωB97M-V in C-PCM": 29.1}, {"member": "Si(OH)₃–SbH₂", "ωB97M-V": 34.3, "PBE0-D3(BJ)": 37.0, "r²SCAN-D4": 31.0, "LC-ωPBE-D3(BJ)": 42.5, "ωB97M-V in C-PCM": 25.7}], "agreement": {"margin": 4.0, "all methods": {"on_each_member's_sign": {"agree": 4, "disagree": 0}, "on_each_pair's_order": {"agree": 3, "disagree": 0, "too_close_to_tell": 3}}, "PBE0-D3(BJ) against ωB97M-V": {"on_each_member's_sign": {"agree": 4, "disagree": 0}, "on_each_pair's_order": {"agree": 3, "disagree": 0, "too_close_to_tell": 3}, "mean_difference": -3.32, "mean_absolute_difference_as_percent_of_the_mean_size": 8.7, "mean_absolute_difference_in_changes_between_members_as_percent_of_their_mean_size": 18.6}, "r²SCAN-D4 against ωB97M-V": {"on_each_member's_sign": {"agree": 4, "disagree": 0}, "on_each_pair's_order": {"agree": 3, "disagree": 0, "too_close_to_tell": 3}, "mean_difference": -19.4, "mean_absolute_difference_as_percent_of_the_mean_size": 36.2, "mean_absolute_difference_in_changes_between_members_as_percent_of_their_mean_size": 70.7}, "LC-ωPBE-D3(BJ) against ωB97M-V": {"on_each_member's_sign": {"agree": 4, "disagree": 0}, "on_each_pair's_order": {"agree": 5, "disagree": 0, "too_close_to_tell": 1}, "mean_difference": 22.4, "mean_absolute_difference_as_percent_of_the_mean_size": 41.6, "mean_absolute_difference_in_changes_between_members_as_percent_of_their_mean_size": 41.5}, "ωB97M-V in C-PCM against ωB97M-V": {"on_each_member's_sign": {"agree": 4, "disagree": 0}, "on_each_pair's_order": {"agree": 5, "disagree": 0, "too_close_to_tell": 1}, "mean_difference": -5.32, "mean_absolute_difference_as_percent_of_the_mean_size": 12.4, "mean_absolute_difference_in_changes_between_members_as_percent_of_their_mean_size": 17.9}, "CCSD(T) against ωB97M-V": {"on_each_member's_sign": {"agree": 2, "disagree": 0}, "on_each_pair's_order": {"agree": 1, "disagree": 0}, "mean_difference": -12.5, "mean_absolute_difference_as_percent_of_the_mean_size": 17.5, "mean_absolute_difference_in_changes_between_members_as_percent_of_their_mean_size": 9.4}}}]}